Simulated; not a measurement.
{"material": "P6₃/mmc Cr₂AlC(0001) on I4/mmm BaO₂(001)", "family": "metals on semiconductors and insulators", "design": {"substrate": "BaO2", "film": "Cr2AlC", "fit": 1}, "method": "One abrupt interface between two stoichiometric slabs in vacuum, at 0 K, with the film strained to the substrate. Indices are on the axes of each space group's standard setting. Each crystal was relaxed beforehand in r²SCAN+rVV10 in VASP. The learned potential PET-MAD ranked its faces and endings, and with D3 chose the arrangement, and but for magnetic metals and some other magnets set the film's thinning and inner displacements and each slab's far face, which DFT holds as they are. r²SCAN+rVV10 in our DFT code (PAW, 480 eV, dipole correction) relaxed up to 6 Å on each side of the interface, and the same atoms of each slab alone, for up to three pairs of endings. The values are those of the pair with the highest work of separation less the cost of its two cuts, which is the potential's less what the bare slabs gain in DFT. Band edges are those of the unstrained bulk crystals in HSE06, plus any spin–orbit shift from r²SCAN in VASP, lined up by the atoms' potentials in each slab's middle, and followed to the interface along any field there.", "check_against_measurements": {"summary": "The barriers were compared with published measurements on 249 pairs, whatever face was measured and with a pair's two barriers related by its measured gap, and were 0.45 eV off for electrons and 0.53 for holes (root mean square), with the largest misses on wide gaps. Their differences between two substrates under one metal beat predicting none, though for electrons only narrowly without the gaps of over 5 eV, but those between two metals on one substrate didn't: they were 0.44 eV off against 0.38, though 70% of those measured at 0.2 eV or more had the right sign. The works were compared with those of 62 pairs, mostly from liquid drops on ceramics or glass and then raised by 28% (the median by which the solid metals' calculated surface energies exceed their liquids' measured surface tensions), and were 0.76 J/m² too high on average, most of all on nitrides, SiC and diamond, and their differences were worse than predicting none (1.04 against 0.54 J/m²). The dipole is unchecked. Where two metals' barriers were calculated to differ by 0.65 eV or more, the measured difference was typically a third of that, so a ranking of metals is the calculation's, and may not hold in real contacts. The 25 electron barriers that were calculated at 0.6 eV or less, with 1.5 eV or more for holes, were 0.5 eV too low on average. About a fifth of the library was added after this comparison: most of its magnets, ordered alloys and semimetals, every crystal of over 24 atoms, and those with Pr, Nd or a noble gas. Eleven electron barriers with those metals, seven of them Cr's, were then 0.77 eV off, or 0.43 without Cr on BN, which was 2.2 eV too low. Three more were stopped unfinished.", "properties": {"electron barrier": {"bar": "missed, with an error in a change of substrate of 0.63 eV, against a bar of 0.40 and 1.31 for predicting no change", "least_change_taken_as_resolved": "0.65 eV"}, "hole barrier": {"bar": "missed, with an error in a change of substrate of 0.80 eV, against a bar of 0.40 and 1.71 for predicting no change", "least_change_taken_as_resolved": "0.8 eV"}}, "failed": {"a barrier's change between two metals on one substrate": "an error of 0.44 eV, against a bar of 0.40 and 0.38 for predicting no change", "work of separation": "an error in a change of 1.04 J/m², against a bar of 0.45 and 0.54 for predicting no change"}}, "known_limit": "Against measurements of liquid metals on crystals with a gap, this method's works of separation did worse than predicting no change. They are those of ideal, clean faces, and can be many times the measured ones, above all on diamond, SiC and nitrides. Our DFT code often warns that a k-mesh, which is shifted off Γ, lacks the crystal's symmetry. For 107 bulk crystals with that warning, the HSE06 gaps were within 0.1 eV of VASP's. Its effect on the slabs is untested.", "warnings": ["Cr₂AlC is taken to have no magnetic order, and so has no spin here, whether or not r²SCAN would give it a moment.", "Nothing tests how far the two crystals would react in time, or whether this interface could be grown. Other faces, endings or oxygen contents can give very different values."], "caution": "Some of these results are doubtful; see the notes after them.", "substrate": {"formula": "BaO2", "space_group": "I4/mmm", "lattice_lengths_A": [3.79, 3.79, 6.813], "face": "(001)", "cells_in_the_ending": 1, "outer_planes_before_relaxing": "O, Ba at 0.7 Å, O at 1.5 Å", "on_the_relaxed_bare_face": "each element's outermost atom lies at a depth of 0.0 Å for O and 0.8 Å for Ba", "hse06_gap_eV": 3.86, "r2scan_rvv10_gap_without_spin_orbit_coupling_eV": 2.68, "spin_orbit_coupling_included": true, "bare_ionisation_energy_eV": 5.54, "bare_electron_affinity_eV": 1.68}, "film": {"formula": "Cr2AlC", "space_group": "P6_3/mmc", "lattice_lengths_A": [2.824, 2.824, 12.603], "face": "(0001)", "cells_in_the_ending": 1, "outer_planes_before_relaxing": "Al, Cr at 2.1 Å", "on_the_relaxed_bare_face": "each element's outermost atom lies at a depth of 0.0 Å for Al, 2.1 Å for Cr and 3.2 Å for C", "note": "The lattice lengths are the unstrained crystal's, and the bare levels the strained film's.", "bare_work_function_eV": 4.49}, "fit": "15 cells of Cr₂AlC(0001) on 7 of BaO₂(001), with [1-210] along [120], in 100.6 Å² and 246 atoms; the film is strained by +0.4% and −3.4% in the plane and +0.7% along its normal", "values": {"electron_barrier_eV": 3.12, "hole_barrier_eV": 0.73, "work_of_separation_J_per_m2": 4.63, "shortest_distance_across_A": 1.84, "interface_dipole_eV": -0.32}, "standard_errors": {}, "definitions": {"electron_barrier_eV": "The substrate's conduction edge less the Fermi level.", "hole_barrier_eV": "The Fermi level less the substrate's valence edge.", "work_of_separation_J_per_m2": "The energy to part the interface into two relaxed slabs, with the film still strained.", "shortest_distance_across_A": "The shortest distance between an atom of the substrate and one of the film.", "interface_dipole_eV": "How far joining raises the film's levels against the substrate's, from where a common vacuum level puts them."}, "search": ["the learned potential PET-MAD, with D3's dispersion, relaxed 32 placings of 2 pairs of endings, and has a work of separation of 4.79 J/m² for this one", "BaO₂ ends, before relaxing and in one cell of its face, in O, Ba at 0.7 Å, O at 1.5 Å", "Cr₂AlC ends, before relaxing and in one cell of its face, in Al, Cr at 2.1 Å"], "other_endings": ["in the same DFT with Cr₂AlC ending in Cr, C at 1.1 Å, Cr at 2.1 Å, which ranks 0.44 J/m² behind: electron barrier 3.04 eV, hole barrier 0.82 eV, dipole +0.05 eV and work of separation 4.23 J/m², with a bare work function of 4.77 eV for Cr₂AlC and Cr–O nearest across (its joined cell's furthest atom, of O, moved 2.83 Å; less sure, for charge in r²SCAN's own bands, a rearranged joined cell and the start of a reaction or of mixing)"], "bonding": "shortest distance across 1.84 Å (Al–O, the film's atom first); contacts within 1.17 times their covalent radii and 0.7 Å of both atoms' shortest: Al–O 20.9 per nm² at 1.84–1.90 Å", "structure": {"cell_A": [[3.79, 7.581, 0.0], [-11.371, 3.79, 0.0], [0.0, 0.0, 46.08]], "symbols": "O Ba O O Ba O O Ba O O Ba O O Ba O O Ba O O Ba O O Ba O O Ba O O Ba O O Ba O O Ba O O Ba O O Ba O O Ba O O Ba O O Ba O O Ba O O Ba O O Ba O O Ba O O Ba O O Ba O O Ba O O Ba O O Ba O O Ba O O Ba O O Ba O O Ba O O Ba O O Ba O O Ba O O Ba O O Ba O O Ba O O Ba O O Ba O O Ba O O Ba O O Ba O O Ba O Cr C Cr Al Cr C Cr Al Cr C Cr Al Cr C Cr Al Cr C Cr Al Cr C Cr Al Cr C Cr Al Cr C Cr Al Cr C Cr Al Cr C Cr Al Cr C Cr Al Cr C Cr Al Cr C Cr Al Cr C Cr Al Cr C Cr Al Cr C Cr Al Cr C Cr Al Cr C Cr Al Cr C Cr Al Cr C Cr Al Cr C Cr Al Cr C Cr Al Cr C Cr Al Cr C Cr Al Cr C Cr Al Cr C Cr Al Cr C Cr Al Cr C Cr Al Cr C Cr Al Cr C Cr Al", "substrate_atoms": 126, "positions_from_the_learned_potential_A": [[-3.79, 7.57, 7.07], [-5.69, 5.67, 7.83], [-7.59, 3.78, 8.57], [-5.69, 5.69, 10.47], [-7.58, 3.78, 11.21], [-5.69, 5.69, 11.95], [-3.79, 7.58, 13.87], [-5.69, 5.69, 14.61], [-7.58, 3.79, 15.36], [-5.69, 5.69, 17.27], [-7.58, 3.79, 18.02], [-5.69, 5.69, 18.76], [-3.79, 7.58, 20.68], [-5.68, 5.68, 21.55], [-7.58, 3.77, 22.13], [-5.66, 5.66, 24.18], [-7.58, 3.78, 24.64], [-7.17, 4.18, 27.44], [-7.58, 3.78, 7.07], [-5.69, 9.46, 7.83], [-7.59, 7.57, 8.57], [-5.69, 9.48, 10.47], [-7.58, 7.57, 11.21], [-5.69, 9.48, 11.95], [-7.58, 3.79, 13.87], [-5.69, 9.48, 14.61], [-7.58, 7.58, 15.36], [-5.69, 9.48, 17.27], [-7.58, 7.58, 18.02], [-5.69, 9.48, 18.76], [-7.58, 3.79, 20.68], [-5.69, 9.47, 21.55], [-7.57, 7.59, 22.14], [-5.7, 9.46, 24.29], [-7.59, 7.55, 24.68], [-5.94, 6.77, 27.4], [-0.0, 7.57, 7.07], [-1.9, 5.67, 7.83], [-3.8, 3.78, 8.57], [-1.9, 5.69, 10.47], [-3.79, 3.78, 11.21], [-1.9, 5.69, 11.95], [-0.0, 7.58, 13.87], [-1.9, 5.69, 14.61], [-3.79, 3.79, 15.36], [-1.9, 5.69, 17.27], [-3.79, 3.79, 18.02], [-1.9, 5.69, 18.76], [-0.0, 7.58, 20.68], [-1.9, 5.69, 21.55], [-3.78, 3.78, 22.13], [-1.88, 5.72, 24.17], [-3.76, 3.79, 24.66], [-1.67, 4.57, 27.39], [-3.79, 3.78, 7.07], [-1.9, 9.46, 7.83], [-3.8, 7.57, 8.57], [-5.69, 1.9, 10.47], [-3.79, 7.57, 11.21], [-5.69, 1.9, 11.95], [-3.79, 3.79, 13.87], [-1.9, 9.48, 14.61], [-3.79, 7.58, 15.36], [-1.9, 9.48, 17.27], [-3.79, 7.58, 18.02], [-5.69, 1.9, 18.76], [-3.79, 3.79, 20.68], [-1.89, 9.47, 21.56], [-3.8, 7.6, 22.13], [-5.66, 1.9, 24.24], [-3.82, 7.55, 24.66], [-3.14, 7.02, 27.42], [-7.58, 7.57, 7.07], [-9.48, 5.67, 7.83], [3.78, 7.57, 8.57], [-9.48, 5.69, 10.47], [3.79, 7.57, 11.21], [-9.48, 5.69, 11.95], [-7.58, 7.58, 13.87], [-9.48, 5.69, 14.61], [-11.37, 3.79, 15.36], [-9.48, 5.69, 17.27], [0.0, 0.0, 18.02], [-9.48, 5.69, 18.76], [-7.58, 7.58, 20.68], [-9.47, 5.68, 21.55], [3.79, 7.58, 22.13], [-9.45, 5.69, 24.17], [0.0, 0.02, 24.68], [-10.01, 4.01, 27.41], [-7.58, 11.36, 7.07], [1.89, 5.67, 7.83], [-0.01, 3.78, 8.57], [1.89, 5.69, 10.47], [-0.0, 3.78, 11.21], [1.9, 5.69, 11.95], [3.79, 7.58, 13.87], [1.9, 5.69, 14.61], [0.0, 3.79, 15.36], [1.9, 5.69, 17.27], [0.0, 3.79, 18.02], [1.9, 5.69, 18.76], [3.79, 7.58, 20.68], [1.9, 5.68, 21.56], [0.0, 3.79, 22.13], [1.91, 5.68, 24.25], [0.0, 3.8, 24.64], [1.12, 3.32, 27.23], [-0.0, 3.78, 7.07], [-1.9, 1.88, 7.83], [-0.01, 7.57, 8.57], [-1.9, 1.9, 10.47], [-0.0, 7.57, 11.21], [-1.9, 1.9, 11.95], [-0.0, 3.79, 13.87], [-1.9, 1.9, 14.61], [0.0, 7.58, 15.36], [-1.9, 1.9, 17.27], [0.0, 7.58, 18.02], [-1.9, 1.9, 18.76], [-0.0, 3.79, 20.68], [-1.89, 1.9, 21.54], [0.02, 7.59, 22.13], [-1.91, 1.92, 24.25], [0.01, 7.58, 24.67], [2.34, 7.51, 27.38], [-7.5, 8.99, 39.01], [-6.16, 9.91, 37.96], [-6.08, 8.31, 36.85], [-7.53, 8.98, 34.75], [-6.09, 8.32, 32.64], [-6.16, 9.89, 31.53], [-7.49, 9.0, 30.43], [-6.12, 8.36, 28.36], [1.09, 4.94, 39.01], [2.43, 5.87, 37.96], [-8.86, 8.06, 36.85], [1.06, 4.94, 34.75], [-8.88, 8.04, 32.59], [2.43, 5.84, 31.53], [1.09, 4.94, 30.38], [-8.92, 8.02, 28.32], [-3.2, 6.96, 39.01], [-1.86, 7.89, 37.96], [-1.79, 6.29, 36.85], [-3.23, 6.96, 34.75], [-1.77, 6.29, 32.65], [-1.85, 7.9, 31.56], [-3.2, 6.97, 30.55], [-1.73, 6.23, 28.29], [-5.98, 6.71, 39.01], [-4.64, 7.64, 37.96], [-4.57, 6.03, 36.85], [-6.01, 6.71, 34.75], [-4.56, 6.03, 32.66], [-4.64, 7.67, 31.57], [-5.97, 6.72, 30.55], [-4.5, 6.17, 28.39], [-8.76, 6.46, 39.01], [-7.42, 7.38, 37.96], [-7.35, 5.78, 36.85], [-8.79, 6.45, 34.75], [-7.36, 5.79, 32.64], [-7.44, 7.38, 31.52], [-8.74, 6.43, 30.34], [-7.19, 5.79, 28.4], [-0.17, 2.42, 39.01], [1.17, 3.34, 37.96], [-10.13, 5.53, 36.85], [-0.2, 2.41, 34.75], [-10.13, 5.55, 32.61], [1.17, 3.33, 31.46], [-0.17, 2.39, 30.37], [-10.1, 5.62, 28.3], [-1.69, 4.69, 39.01], [-0.35, 5.62, 37.96], [-0.27, 4.01, 36.85], [-1.72, 4.68, 34.75], [-0.25, 4.0, 32.6], [-0.33, 5.63, 31.53], [-1.69, 4.71, 30.52], [-0.21, 3.97, 28.32], [-4.47, 4.44, 39.01], [-3.13, 5.36, 37.96], [-3.05, 3.76, 36.85], [-4.5, 4.43, 34.75], [-3.06, 3.75, 32.62], [-3.14, 5.36, 31.56], [-4.47, 4.49, 30.36], [-3.03, 3.71, 28.38], [-7.25, 4.19, 39.01], [-5.91, 5.11, 37.96], [-5.83, 3.51, 36.85], [-7.28, 4.18, 34.75], [-5.82, 3.5, 32.63], [-5.88, 5.11, 31.57], [-7.23, 4.18, 30.54], [-5.71, 3.46, 28.35], [-10.02, 3.93, 39.01], [-8.69, 4.86, 37.96], [-8.61, 3.25, 36.85], [-10.06, 3.93, 34.75], [-8.61, 3.24, 32.64], [-8.68, 4.87, 31.55], [-10.02, 3.93, 30.53], [-8.55, 3.32, 28.34], [2.36, 7.47, 39.01], [-0.1, 0.81, 37.96], [-7.6, 10.58, 36.85], [2.32, 7.46, 34.75], [-7.6, 10.57, 32.64], [-0.09, 0.83, 31.56], [2.36, 7.47, 30.55], [-7.58, 10.63, 28.33], [-2.95, 2.16, 39.01], [-1.61, 3.09, 37.96], [-1.53, 1.49, 36.85], [-2.98, 2.16, 34.75], [-1.54, 1.5, 32.64], [-1.6, 3.08, 31.52], [-2.96, 2.16, 30.46], [-1.55, 1.43, 28.47], [-5.73, 1.91, 39.01], [-4.39, 2.84, 37.96], [-0.52, 8.81, 36.85], [-1.97, 9.48, 34.75], [-0.53, 8.83, 32.63], [-4.4, 2.87, 31.52], [-5.72, 1.92, 30.44], [-0.49, 8.85, 28.32], [-4.72, 9.24, 39.01], [-7.17, 2.58, 37.96], [-3.3, 8.56, 36.85], [-4.75, 9.23, 34.75], [-3.3, 8.58, 32.64], [-7.18, 2.57, 31.54], [-4.72, 9.23, 30.36], [-3.22, 8.58, 28.44], [-0.42, 7.22, 39.01], [0.92, 8.14, 37.96], [0.99, 6.54, 36.85], [-0.46, 7.21, 34.75], [0.99, 6.53, 32.63], [0.9, 8.14, 31.56], [-0.44, 7.23, 30.43], [1.03, 6.58, 28.39]], "relaxed_positions_A": [[-3.79, 7.57, 7.07], [-5.69, 5.67, 7.83], [-7.59, 3.78, 8.57], [-5.69, 5.69, 10.47], [-7.58, 3.78, 11.21], [-5.69, 5.69, 11.95], [-3.79, 7.58, 13.87], [-5.69, 5.69, 14.61], [-7.58, 3.79, 15.36], [-5.69, 5.69, 17.27], [-7.58, 3.79, 18.02], [-5.69, 5.69, 18.76], [-3.79, 7.58, 20.68], [-5.68, 5.67, 21.48], [-7.59, 3.76, 22.14], [-5.66, 5.64, 24.21], [-7.57, 3.78, 24.62], [-7.18, 4.17, 27.4], [-7.58, 3.78, 7.07], [-5.69, 9.46, 7.83], [-7.59, 7.57, 8.57], [-5.69, 9.48, 10.47], [-7.58, 7.57, 11.21], [-5.69, 9.48, 11.95], [-7.58, 3.79, 13.87], [-5.69, 9.48, 14.61], [-7.58, 7.58, 15.36], [-5.69, 9.48, 17.27], [-7.58, 7.58, 18.02], [-5.69, 9.48, 18.76], [-7.58, 3.79, 20.68], [-5.69, 9.47, 21.45], [-7.57, 7.59, 22.15], [-5.69, 9.44, 24.44], [-7.55, 7.53, 24.65], [-5.96, 6.77, 27.36], [-0.0, 7.57, 7.07], [-1.9, 5.67, 7.83], [-3.8, 3.78, 8.57], [-1.9, 5.69, 10.47], [-3.79, 3.78, 11.21], [-1.9, 5.69, 11.95], [0.0, 7.58, 13.87], [-1.9, 5.69, 14.61], [-3.79, 3.79, 15.36], [-1.9, 5.69, 17.27], [-3.79, 3.79, 18.02], [-1.9, 5.69, 18.76], [0.0, 7.58, 20.68], [-1.89, 5.69, 21.49], [-3.78, 3.77, 22.14], [-1.87, 5.71, 24.21], [-3.75, 3.8, 24.63], [-1.67, 4.57, 27.35], [-3.79, 3.78, 7.07], [-1.9, 9.46, 7.83], [-3.8, 7.57, 8.57], [-5.69, 1.9, 10.47], [-3.79, 7.57, 11.21], [-5.69, 1.9, 11.95], [-3.79, 3.79, 13.87], [-1.9, 9.48, 14.61], [-3.79, 7.58, 15.36], [-1.9, 9.48, 17.27], [-3.79, 7.58, 18.02], [-5.69, 1.9, 18.76], [-3.79, 3.79, 20.68], [-1.89, 9.47, 21.48], [-3.8, 7.6, 22.14], [-5.66, 1.89, 24.32], [-3.79, 7.54, 24.64], [-3.15, 7.01, 27.39], [-7.58, 7.57, 7.07], [-9.48, 5.67, 7.83], [3.78, 7.57, 8.57], [-9.48, 5.69, 10.47], [3.79, 7.57, 11.21], [-9.48, 5.69, 11.95], [-7.58, 7.58, 13.87], [-9.48, 5.69, 14.61], [-11.37, 3.79, 15.36], [-9.48, 5.69, 17.27], [0.0, 0.0, 18.02], [-9.48, 5.69, 18.76], [-7.58, 7.58, 20.68], [-9.47, 5.68, 21.49], [3.8, 7.57, 22.15], [-9.45, 5.68, 24.24], [0.01, 0.0, 24.68], [-10.01, 3.99, 27.42], [-7.58, 11.36, 7.07], [1.89, 5.67, 7.83], [-0.01, 3.78, 8.57], [1.89, 5.69, 10.47], [-0.0, 3.78, 11.21], [1.9, 5.69, 11.95], [3.79, 7.58, 13.87], [1.9, 5.69, 14.61], [0.0, 3.79, 15.36], [1.9, 5.69, 17.27], [0.0, 3.79, 18.02], [1.9, 5.69, 18.76], [3.79, 7.58, 20.68], [1.9, 5.68, 21.48], [0.0, 3.79, 22.14], [1.91, 5.67, 24.32], [0.02, 3.81, 24.64], [1.09, 3.32, 27.29], [-0.0, 3.78, 7.07], [-1.9, 1.88, 7.83], [-0.01, 7.57, 8.57], [-1.9, 1.9, 10.47], [-0.0, 7.57, 11.21], [-1.9, 1.9, 11.95], [0.0, 3.79, 13.87], [-1.9, 1.9, 14.61], [0.0, 7.58, 15.36], [-1.9, 1.9, 17.27], [0.0, 7.58, 18.02], [-1.9, 1.9, 18.76], [0.0, 3.79, 20.68], [-1.88, 1.9, 21.47], [0.02, 7.59, 22.14], [-1.9, 1.91, 24.32], [0.03, 7.6, 24.63], [2.36, 7.53, 27.36], [-7.52, 9.0, 39.0], [-6.18, 9.92, 37.96], [-6.1, 8.32, 36.85], [-7.55, 8.99, 34.74], [-6.1, 8.33, 32.65], [-6.17, 9.91, 31.56], [-7.51, 9.01, 30.47], [-6.18, 8.27, 28.43], [1.07, 4.96, 39.0], [2.41, 5.88, 37.96], [-8.88, 8.07, 36.85], [1.04, 4.95, 34.74], [-8.89, 8.06, 32.62], [2.42, 5.87, 31.58], [1.08, 4.97, 30.42], [-8.96, 8.01, 28.33], [-3.22, 6.98, 39.0], [-1.88, 7.9, 37.96], [-1.81, 6.3, 36.85], [-3.25, 6.97, 34.74], [-1.78, 6.3, 32.67], [-1.87, 7.9, 31.58], [-3.22, 6.98, 30.57], [-1.78, 6.19, 28.33], [-6.0, 6.73, 39.0], [-4.66, 7.65, 37.96], [-4.59, 6.05, 36.85], [-6.03, 6.72, 34.74], [-4.58, 6.04, 32.68], [-4.65, 7.67, 31.59], [-5.99, 6.73, 30.56], [-4.52, 6.18, 28.4], [-8.78, 6.47, 39.0], [-7.44, 7.4, 37.96], [-7.37, 5.79, 36.85], [-8.81, 6.47, 34.74], [-7.37, 5.81, 32.66], [-7.45, 7.4, 31.55], [-8.76, 6.47, 30.38], [-7.18, 5.77, 28.4], [-0.19, 2.43, 39.0], [1.15, 3.35, 37.96], [-10.14, 5.54, 36.85], [-0.22, 2.42, 34.74], [-10.14, 5.57, 32.64], [1.16, 3.35, 31.49], [-0.2, 2.4, 30.41], [-10.11, 5.6, 28.33], [-1.71, 4.7, 39.0], [-0.37, 5.63, 37.96], [-0.29, 4.03, 36.85], [-1.74, 4.7, 34.74], [-0.26, 4.01, 32.63], [-0.36, 5.63, 31.54], [-1.71, 4.72, 30.54], [-0.25, 3.98, 28.37], [-4.48, 4.45, 39.0], [-3.15, 5.38, 37.96], [-3.07, 3.77, 36.85], [-4.52, 4.44, 34.74], [-3.07, 3.76, 32.65], [-3.15, 5.37, 31.59], [-4.48, 4.46, 30.42], [-2.98, 3.74, 28.43], [-7.26, 4.2, 39.0], [-5.93, 5.12, 37.96], [-5.85, 3.52, 36.85], [-7.3, 4.19, 34.74], [-5.83, 3.52, 32.66], [-5.91, 5.12, 31.59], [-7.26, 4.2, 30.56], [-5.78, 3.48, 28.41], [-10.04, 3.95, 39.0], [-8.71, 4.87, 37.96], [-8.63, 3.27, 36.85], [-10.08, 3.94, 34.74], [-8.62, 3.26, 32.66], [-8.7, 4.88, 31.58], [-10.03, 3.94, 30.56], [-8.55, 3.35, 28.38], [2.34, 7.48, 39.0], [-0.11, 0.83, 37.96], [-7.62, 10.6, 36.85], [2.31, 7.48, 34.74], [-7.61, 10.58, 32.68], [-0.11, 0.83, 31.59], [2.34, 7.47, 30.57], [-7.56, 10.64, 28.36], [-2.97, 2.18, 39.0], [-1.63, 3.1, 37.96], [-1.55, 1.5, 36.85], [-3.0, 2.17, 34.74], [-1.54, 1.51, 32.67], [-1.62, 3.1, 31.56], [-2.98, 2.17, 30.49], [-1.55, 1.4, 28.52], [-5.75, 1.92, 39.0], [-4.41, 2.85, 37.96], [-0.54, 8.83, 36.85], [-1.99, 9.5, 34.74], [-0.54, 8.83, 32.65], [-4.4, 2.87, 31.56], [-5.73, 1.92, 30.48], [-0.49, 8.92, 28.38], [-4.74, 9.25, 39.0], [-7.19, 2.6, 37.96], [-3.32, 8.57, 36.85], [-4.77, 9.25, 34.74], [-3.32, 8.59, 32.66], [-7.19, 2.59, 31.56], [-4.74, 9.25, 30.4], [-3.21, 8.5, 28.51], [-0.44, 7.23, 39.0], [0.9, 8.16, 37.96], [0.97, 6.55, 36.85], [-0.47, 7.22, 34.74], [0.97, 6.54, 32.65], [0.9, 8.15, 31.59], [-0.45, 7.25, 30.44], [1.11, 6.62, 28.44]], "largest_force_eV_per_A": 0.055}, "notes_on_the_results": {"warnings": ["The slab of BaO₂ carries a field, by which its levels are put 0.18 eV higher at the interface than in its middle. The values are less sure for that.", "The joined cell has rearranged, moving an atom of O in BaO₂ by 3.3 Å, and another search could end elsewhere.", "The crystals have begun to react or mix, and the values include that. These atoms have lost at least half of their shortest bonds to their own crystal, and are bonded to the other: 7 O of BaO₂ (from O to Al)."]}, "run_times": ["structure search with the learned potential PET-MAD and D3 (246 atoms): 509 s on 16 vCPUs (Intel Xeon).", "r²SCAN+rVV10 potentials and edges of a bulk crystal in our DFT code (3 atoms): 4 s on 16 vCPUs (Intel Xeon).", "HSE06 band edges of a bulk crystal in our DFT code (3 atoms): 8 s on 16 vCPUs (AMD EPYC).", "r²SCAN+rVV10 relaxation of a slab in our DFT code, 5 runs (120 to 246 atoms): 40 to 1,184 s each on 16 vCPUs (AMD EPYC, Intel Xeon).", "r²SCAN+rVV10 single point of a slab in our DFT code, 2 runs (246 atoms): 748 to 854 s each on 60 vCPUs (AMD EPYC).", "r²SCAN+rVV10 single point of a slab in our DFT code, 3 runs (120 to 126 atoms): 36 to 224 s each on 16 vCPUs (AMD EPYC, Intel Xeon)."]}